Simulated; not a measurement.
{"formula": "Na2HfSi4O11", "space_group": "C2/c", "property": "effective masses", "method": {"name": "r²SCAN without spin–orbit coupling or phonons, as the bare bands' conductivity masses, averaged over each edge's carriers at 300 K", "program": "The DFT code and BoltzTraP2 26.3.1", "known_error": "We have no test on bands as narrow as its holes', whose masses depend strongly on the functional, and whose real carriers often hop as small polarons, while in our tests the electrons' masses of 12 semiconductors were 8% off HSE06's."}, "notes": ["A carrier's mass is the harmonic mean over directions.", "The distance to the next band is the least at one k-point, among the states within 0.1 eV of the edge.", "Coordinates of k are in the reciprocal axes of the conventional cell.", "The remaining notes are on the crystal's structure and ground state.", "The gap in r²SCAN is typically 20 to 30% too narrow, by our tests."], "values": {"electron_mass_mₑ": 0.53, "electron_masses_by_direction_mₑ": {"at 7° from [101]": 0.49, "along b": 0.54, "at 21° from [10−1]": 0.56}, "electron_density_of_states_mass_mₑ": 0.52, "effective_density_of_conduction_states_at_300_K_per_cm3": 9.4e+18, "conduction_bottom_at": "Γ", "distance_to_the_next_conduction_band_eV": 1.05, "hole_mass_mₑ": 6.3, "hole_masses_by_direction_mₑ": {"at 6° from c": 4.4, "along b": 5.2, "at 6° from the normal to the bc plane": 17}, "hole_density_of_states_mass_mₑ": 6.4, "effective_density_of_valence_states_at_300_K_per_cm3": 4e+20, "valence_top_at": "zone-boundary point k = (1, 0, 0)", "distance_to_the_next_valence_band_eV": 0.01}, "structure": {"cell": {"a": 11.028, "b": 10.086, "c": 8.575, "beta": 100.38}, "sites": [["Na", "4e", 0, 0.5761, 0.25], ["Na", "4e", 0, 0.8949, 0.25], ["Hf", "4c", 0.25, 0.25, 0], ["Si", "8f", 0.0497, 0.2826, 0.4275], ["Si", "8f", 0.236, 0.0705, 0.3592], ["O", "4e", 0, 0.3407, 0.25], ["O", "8f", 0.0566, 0.2677, 0.9687], ["O", "8f", 0.1152, 0.1401, 0.4142], ["O", "8f", 0.1427, 0.3984, 0.5058], ["O", "8f", 0.212, 0.0859, 0.8525], ["O", "8f", 0.2392, 0.3674, 0.8038]], "relaxed_in": "r²SCAN", "starting_structure": "a guess, made by putting other elements into another crystal's structure, and relaxing or resizing it with learned potentials"}, "ground_state": {"method": "r²SCAN", "program": "dft", "energy_above_hull_meV_per_atom": 0, "magnetic_order": "none"}, "run_times": {"this_property": ["r²SCAN single point with band energies, 5 runs (36 atoms, 24 k-points): from 21 s (bands at 44 k-points) to 61 s (bands at 320 k-points) on 16 vCPUs, summing to 2.6 min.", "BoltzTraP2, band interpolation and Boltzmann transport (36 atoms, 6 bands, 567 irreducible k-points): 5 s on 4 vCPUs (AMD EPYC).", "Together these used 42 vCPU-minutes."]}}